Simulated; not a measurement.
{"series": "Thermal ALD on CoSi₂(110) with SiH3CH3", "what_changes": "the metal's precursor", "about": "These values are gathered from the members' own records, and the series may have further members that aren't given here. A pair of members is compared in the methods that have both. The methods disagree on it if two put it in opposite orders, each by more than any stated margin, and it's otherwise too close to tell if one is within that margin. Signs are counted likewise. A percentage is null where the mean size is within the margin. Agreement between methods doesn't show that they're right.", "quantities": [{"quantity": "the lowest temperature at which the precursor by itself goes on depositing its metal, or a carbide, nitride, oxide or phosphide of it, in K", "methods_and_checks": ["Our own mean-field simulations of thermal ALD on one face of the film, every 25 °C from 50 to 650 °C, with rate constants from plane-wave DFT: rev-vdW-DF2's structures and vibrations, and each functional's single points. Doses are 10 Pa of the precursor for 2 s and 100 Pa of each co-reactant for 10 s. optB88-vdW is close kin to rev-vdW-DF2, and RPBE has no dispersion, which can give a molecule a false barrier to landing. The model has only the film's own surface and buries free carbon only where a quantity says so, so it can miss the decomposition that ends a real window. It assumes that by-products never return, so that an uphill cycle can run, that a dose of Si or B limits itself, and that just one layer of a compound film can react in a cycle, and mixes freely. It also assumes that H and a co-reactant's own species don't crowd the precursor's, though in DFT's layers they do. Many windows rest on that, so a note gives rev-vdW-DF2's value with shared crowding where it differs. Each cycle has its own list of steps, whose choice can change a carbon-bearing precursor's growth hundreds of times, and decide whether there is any. A full layer can jam, since a step's products need their whole size in it, which can give a false lack of growth. Growth can be very sensitive to those sizes: making one residue 7% smaller cut one cycle's a hundredfold, and giving fragments that differ only in H their own sizes, in place of one, moved some onsets by over 200 K, in several functionals alike. Growth counts as the film's where it's near its composition, the precursor doesn't go on depositing with its residues, and no one foreign solid stays favoured, with over one atom a nm² of its foreign elements on the face, through all the doses (in unlimited growth, the precursor's) of the last cycle, or of most of the last ones where they swing. One usually is after some dose, so a real film may be impure. Growth doesn't count as self-limited where a longer dose of the precursor, or of a co-reactant with Al or Zn, was found to raise the deposit steeply, to several layers. All four functionals put every checked deposition from a halide, a carbonyl or RuO4 too far uphill, by about half of its enthalpy's mean size, so a lack of growth, or etching, may be false even where they agree. This model missed our pass mark against published processes (70% of each outcome right, and temperatures within 50 K, better than guessing their median and 75% in order). So did an earlier version, whose cases guided its changes. It ran at its own doses, on flat faces, and is fitted to no case, but wasn't built blind to any. Growth counted, self-limited or not, at any temperature that the paper tried, unless one foreign solid stayed favoured. The figures are rev-vdW-DF2's. Its new cases are too few for a pass. Of 6 processes that grew the metal, it grew it in 3, but all of those are just old cases with one more dose. In 6 that grew an oxide or a nitride, it grew no metal, but nothing else either. For 7 precursors, its temperatures of decomposition were a mean 219 K from the published ones (42% of the absolute temperature; +162 K with its sign), or 120 K (23%; +40 K) if their carbon can become graphite, against 85 K for guessing their median. Many of the published ones are only upper bounds, and one is disputed. On the old cases, which are no test of the changes, it grew the metal in 19 of the 24 that did (RPBE in 4, and rev-vdW-DF2 in 2 if every adsorbate crowds every other), and wrongly in 3 of the 11 that didn't. It was off by 78 K (16%; +58 K) in 18 lowest reported temperatures of growth, against 47 K for guessing, and by 267 K (50%; +255 K) in 8 of decomposition, or 126 K (24%; +37 K) with graphite, against 86 K. Temperatures outside 50 to 650 °C count as those ends, and without graphite 9 of the 15 precursors didn't decompose below 650 °C. Most of the processes that grew the metal burn the ligands of Ru, Rh or Ir, and none confirms the model's growth from a chloride, or of a silicide or an aluminide. The model also missed our pass mark on published processes for Co, Cu, Ni, Pt, W and four nitrides, with no silicide or aluminide among them. They were listed beforehand, but the model was then changed after runs on closely related cycles, and a few weren't calculated. In rev-vdW-DF2 it grew the metal in 13 of 15 that did (7 if every adsorbate crowds every other, and 4 in RPBE), though two of those were only a Cu precursor's own decomposition. The count stayed at 13 until more of nitrogen's steps were added, which made it 14, but that came after these results had been seen, so the gain is no test. It grew the metal in just 2 of 12 more that had been set aside as poorer tests. It grew a conducting nitride in 2 of 10 that did, and only from 450 °C. Of 28 that gave an oxide, another nitride or nothing, it wrongly grew the conductor in 11 (4 with that crowding), and nothing in 14. With O₂ or O₃ as the only co-reactant, all 12 processes of Co, Cu, Ni and W really gave oxides, but it gave the metal in 7. It was off by a mean 122 K (23% of the absolute temperature; +89 K with its sign) in 11 lowest reported temperatures of growth, most of all on the nitrides, against 79 K for guessing their median. In 11 temperatures of decomposition, many only bounds and none on Cu or Ni, it was off by 264 K (51%; +264 K), or 135 K (26%; +84 K) with graphite, against 66 K. Those figures count as 650 °C the 2 that didn't grow below that, and the 7 that didn't decompose (1 with graphite)."], "members": [{"member": "Co(CH2CHCH2)(CO)3", "note": "No temperature can be given in rev-vdW-DF2, r²SCAN+rVV10, optB88-vdW and RPBE. With shared crowding, 773 K. The precursor's carbon has no sink in the model's main runs, so any that stays shuts the face, and limits the growth by assumption. A lack of deposition by the precursor alone, or a window's upper end, is therefore no sign that it's stable. In the other limit, if its carbon can also become graphite with no barrier, which may be too easy, the precursor alone first goes on depositing at 475 °C in rev-vdW-DF2. Only bare C atoms and chains become graphite, so any other fragments can jam the face, and delay that by over 100 K."}, {"member": "Co(CO)3(NO)", "note": "No temperature can be given in rev-vdW-DF2, r²SCAN+rVV10, optB88-vdW and RPBE. The precursor's carbon has no sink in the model's main runs, so any that stays shuts the face, and limits the growth by assumption. A lack of deposition by the precursor alone, or a window's upper end, is therefore no sign that it's stable. In the other limit, if its carbon can also become graphite with no barrier, which may be too easy, the precursor alone still stops up to 650 °C in rev-vdW-DF2. Other residues, or fragments that don't reach bare C, can still shut the face, so that is no sign of stability either. Near or below the simulated amounts of N* and O*, DFT's layers rebuild the face or react, so their saturation is unsure, and a real face may go on reacting."}, {"member": "Co(EtCp)2", "note": "No temperature can be given in rev-vdW-DF2, r²SCAN+rVV10 and RPBE. Any metal from the precursor by itself grows at this compound face's rates, though it would soon cover the face, so such growth may be false. The precursor's carbon has no sink in the model's main runs, so any that stays shuts the face, and limits the growth by assumption. A lack of deposition by the precursor alone, or a window's upper end, is therefore no sign that it's stable. In the other limit, if its carbon can also become graphite with no barrier, which may be too easy, the precursor alone first goes on depositing at 400 °C in rev-vdW-DF2. Only bare C atoms and chains become graphite, so any other fragments can jam the face, and delay that by over 100 K."}, {"member": "Co(Me-amd)2", "note": "No temperature can be given in rev-vdW-DF2, r²SCAN+rVV10, optB88-vdW and RPBE. The precursor's carbon has no sink in the model's main runs, so any that stays shuts the face, and limits the growth by assumption. A lack of deposition by the precursor alone, or a window's upper end, is therefore no sign that it's stable. In the other limit, if its carbon can also become graphite with no barrier, which may be too easy, the precursor alone first goes on depositing at 350 °C in rev-vdW-DF2. Only bare C atoms and chains become graphite, so any other fragments can jam the face, and delay that by over 100 K. Each functional takes free Co(Me-amd)2 at its own lowest spin, with 1 unpaired electron in rev-vdW-DF2, but 3 in r²SCAN+rVV10. On the face they all began from rev-vdW-DF2's spin, so one that favours another may bind it too weakly, by up to several tenths of an eV."}, {"member": "Co(acac)2", "note": "No temperature can be given in rev-vdW-DF2, r²SCAN+rVV10, optB88-vdW and RPBE. The precursor's carbon has no sink in the model's main runs, so any that stays shuts the face, and limits the growth by assumption. A lack of deposition by the precursor alone, or a window's upper end, is therefore no sign that it's stable. In the other limit, if its carbon can also become graphite with no barrier, which may be too easy, the precursor alone still stops up to 650 °C in rev-vdW-DF2. Other residues, or fragments that don't reach bare C, can still shut the face, so that is no sign of stability either. Each functional takes free Co(acac)2 at its own lowest spin, with 1 unpaired electron in rev-vdW-DF2, but 3 in r²SCAN+rVV10. On the face they all began from rev-vdW-DF2's spin, so one that favours another may bind it too weakly, by up to several tenths of an eV."}, {"member": "Co(acac)3", "note": "No temperature can be given in rev-vdW-DF2, r²SCAN+rVV10, optB88-vdW and RPBE. The precursor's carbon has no sink in the model's main runs, so any that stays shuts the face, and limits the growth by assumption. A lack of deposition by the precursor alone, or a window's upper end, is therefore no sign that it's stable. In the other limit, if its carbon can also become graphite with no barrier, which may be too easy, the precursor alone still stops up to 650 °C in rev-vdW-DF2. Other residues, or fragments that don't reach bare C, can still shut the face, so that is no sign of stability either."}, {"member": "Co(iPr-amd)2", "note": "No temperature can be given in rev-vdW-DF2, r²SCAN+rVV10, optB88-vdW and RPBE. As the precursor lands, a ligand already lets go of much of its hold on the metal, so its binding includes that, and its first barriers aren't those of the whole molecule. Whether a search finds such a form is partly chance, and can make similar precursors' binding differ by over 2 eV. The precursor's carbon has no sink in the model's main runs, so any that stays shuts the face, and limits the growth by assumption. A lack of deposition by the precursor alone, or a window's upper end, is therefore no sign that it's stable. In the other limit, if its carbon can also become graphite with no barrier, which may be too easy, the precursor alone first goes on depositing at 375 °C in rev-vdW-DF2. Only bare C atoms and chains become graphite, so any other fragments can jam the face, and delay that by over 100 K. Each functional takes free Co(iPr-amd)2 at its own lowest spin, with 1 unpaired electron in rev-vdW-DF2, but 3 in r²SCAN+rVV10 and 3 in RPBE. On the face they all began from rev-vdW-DF2's spin, so one that favours another may bind it too weakly, by up to several tenths of an eV."}, {"member": "Co(iPr-dad)2", "note": "No temperature can be given in rev-vdW-DF2, r²SCAN+rVV10, optB88-vdW and RPBE. The precursor's carbon has no sink in the model's main runs, so any that stays shuts the face, and limits the growth by assumption. A lack of deposition by the precursor alone, or a window's upper end, is therefore no sign that it's stable. In the other limit, if its carbon can also become graphite with no barrier, which may be too easy, the precursor alone first goes on depositing at 500 °C in rev-vdW-DF2. Only bare C atoms and chains become graphite, so any other fragments can jam the face, and delay that by over 100 K."}, {"member": "Co(tmeda)Cl2", "note": "No temperature can be given in r²SCAN+rVV10 and RPBE. Any metal from the precursor by itself grows at this compound face's rates, though it would soon cover the face, so such growth may be false. The precursor's carbon has no sink in the model's main runs, so any that stays shuts the face, and limits the growth by assumption. A lack of deposition by the precursor alone, or a window's upper end, is therefore no sign that it's stable. In the other limit, if its carbon can also become graphite with no barrier, which may be too easy, the precursor alone first goes on depositing at 400 °C in rev-vdW-DF2. Only bare C atoms and chains become graphite, so any other fragments can jam the face, and delay that by over 100 K.", "rev-vdW-DF2": 673.0}, {"member": "Co2(CO)8", "note": "With shared crowding, 473 K. Any metal from the precursor by itself grows at this compound face's rates, though it would soon cover the face, so such growth may be false. The precursor's carbon has no sink in the model's main runs, so any that stays shuts the face, and limits the growth by assumption. A lack of deposition by the precursor alone, or a window's upper end, is therefore no sign that it's stable. In the other limit, if its carbon can also become graphite with no barrier, which may be too easy, the precursor alone first goes on depositing at 225 °C in rev-vdW-DF2. Only bare C atoms and chains become graphite, so any other fragments can jam the face, and delay that by over 100 K.", "rev-vdW-DF2": 498.0, "r²SCAN+rVV10": 448.0, "optB88-vdW": 448.0}, {"member": "CoCl2", "note": "None up to 923 K in r²SCAN+rVV10 and RPBE. For this halide the functionals may err downhill. rev-vdW-DF2's enthalpy of 1/2 [CoCl2]2(g) → Co(s) + Cl2(g) at 25 °C is 0.99 eV, 40% under ωB97M-V's 1.66 (which uses the metal's measured sublimation), and optB88-vdW's is near it. So their growth, above all by the precursor alone, may be false or begin too cold. Any metal from the precursor by itself grows at this compound face's rates, though it would soon cover the face, so such growth may be false. In rev-vdW-DF2 CoCl2's dose is over 10,000 times its vapour pressure at 50 to 225 °C, so it would probably just condense there. The model doesn't let it, so any growth there may be false.", "rev-vdW-DF2": 523.0, "optB88-vdW": 598.0}, {"member": "CoCp(CO)2", "note": "No temperature can be given in rev-vdW-DF2, r²SCAN+rVV10, optB88-vdW and RPBE. As the precursor lands, a ligand already lets go of much of its hold on the metal, so its binding includes that, and its first barriers aren't those of the whole molecule. Whether a search finds such a form is partly chance, and can make similar precursors' binding differ by over 2 eV. The precursor's carbon has no sink in the model's main runs, so any that stays shuts the face, and limits the growth by assumption. A lack of deposition by the precursor alone, or a window's upper end, is therefore no sign that it's stable. In the other limit, if its carbon can also become graphite with no barrier, which may be too easy, the precursor alone first goes on depositing at 450 °C in rev-vdW-DF2. Only bare C atoms and chains become graphite, so any other fragments can jam the face, and delay that by over 100 K."}, {"member": "CoH(PF3)4", "note": "None up to 923 K in rev-vdW-DF2, r²SCAN+rVV10 and RPBE. Any metal from the precursor by itself grows at this compound face's rates, though it would soon cover the face, so such growth may be false. ", "optB88-vdW": 923.0}]}, {"quantity": "the lowest temperature at which one dose of the precursor by itself leaves a C atom a nm² in broken ligands, in K", "methods_and_checks": ["Our own mean-field simulations of thermal ALD on one face of the film, every 25 °C from 50 to 650 °C, with rate constants from plane-wave DFT: rev-vdW-DF2's structures and vibrations, and each functional's single points. Doses are 10 Pa of the precursor for 2 s and 100 Pa of each co-reactant for 10 s. optB88-vdW is close kin to rev-vdW-DF2, and RPBE has no dispersion, which can give a molecule a false barrier to landing. The model has only the film's own surface and buries free carbon only where a quantity says so, so it can miss the decomposition that ends a real window. It assumes that by-products never return, so that an uphill cycle can run, that a dose of Si or B limits itself, and that just one layer of a compound film can react in a cycle, and mixes freely. It also assumes that H and a co-reactant's own species don't crowd the precursor's, though in DFT's layers they do. Many windows rest on that, so a note gives rev-vdW-DF2's value with shared crowding where it differs. Each cycle has its own list of steps, whose choice can change a carbon-bearing precursor's growth hundreds of times, and decide whether there is any. A full layer can jam, since a step's products need their whole size in it, which can give a false lack of growth. Growth can be very sensitive to those sizes: making one residue 7% smaller cut one cycle's a hundredfold, and giving fragments that differ only in H their own sizes, in place of one, moved some onsets by over 200 K, in several functionals alike. Growth counts as the film's where it's near its composition, the precursor doesn't go on depositing with its residues, and no one foreign solid stays favoured, with over one atom a nm² of its foreign elements on the face, through all the doses (in unlimited growth, the precursor's) of the last cycle, or of most of the last ones where they swing. One usually is after some dose, so a real film may be impure. Growth doesn't count as self-limited where a longer dose of the precursor, or of a co-reactant with Al or Zn, was found to raise the deposit steeply, to several layers. All four functionals put every checked deposition from a halide, a carbonyl or RuO4 too far uphill, by about half of its enthalpy's mean size, so a lack of growth, or etching, may be false even where they agree. This model missed our pass mark against published processes (70% of each outcome right, and temperatures within 50 K, better than guessing their median and 75% in order). So did an earlier version, whose cases guided its changes. It ran at its own doses, on flat faces, and is fitted to no case, but wasn't built blind to any. Growth counted, self-limited or not, at any temperature that the paper tried, unless one foreign solid stayed favoured. The figures are rev-vdW-DF2's. Its new cases are too few for a pass. Of 6 processes that grew the metal, it grew it in 3, but all of those are just old cases with one more dose. In 6 that grew an oxide or a nitride, it grew no metal, but nothing else either. For 7 precursors, its temperatures of decomposition were a mean 219 K from the published ones (42% of the absolute temperature; +162 K with its sign), or 120 K (23%; +40 K) if their carbon can become graphite, against 85 K for guessing their median. Many of the published ones are only upper bounds, and one is disputed. On the old cases, which are no test of the changes, it grew the metal in 19 of the 24 that did (RPBE in 4, and rev-vdW-DF2 in 2 if every adsorbate crowds every other), and wrongly in 3 of the 11 that didn't. It was off by 78 K (16%; +58 K) in 18 lowest reported temperatures of growth, against 47 K for guessing, and by 267 K (50%; +255 K) in 8 of decomposition, or 126 K (24%; +37 K) with graphite, against 86 K. Temperatures outside 50 to 650 °C count as those ends, and without graphite 9 of the 15 precursors didn't decompose below 650 °C. Most of the processes that grew the metal burn the ligands of Ru, Rh or Ir, and none confirms the model's growth from a chloride, or of a silicide or an aluminide. The model also missed our pass mark on published processes for Co, Cu, Ni, Pt, W and four nitrides, with no silicide or aluminide among them. They were listed beforehand, but the model was then changed after runs on closely related cycles, and a few weren't calculated. In rev-vdW-DF2 it grew the metal in 13 of 15 that did (7 if every adsorbate crowds every other, and 4 in RPBE), though two of those were only a Cu precursor's own decomposition. The count stayed at 13 until more of nitrogen's steps were added, which made it 14, but that came after these results had been seen, so the gain is no test. It grew the metal in just 2 of 12 more that had been set aside as poorer tests. It grew a conducting nitride in 2 of 10 that did, and only from 450 °C. Of 28 that gave an oxide, another nitride or nothing, it wrongly grew the conductor in 11 (4 with that crowding), and nothing in 14. With O₂ or O₃ as the only co-reactant, all 12 processes of Co, Cu, Ni and W really gave oxides, but it gave the metal in 7. It was off by a mean 122 K (23% of the absolute temperature; +89 K with its sign) in 11 lowest reported temperatures of growth, most of all on the nitrides, against 79 K for guessing their median. In 11 temperatures of decomposition, many only bounds and none on Cu or Ni, it was off by 264 K (51%; +264 K), or 135 K (26%; +84 K) with graphite, against 66 K. Those figures count as 650 °C the 2 that didn't grow below that, and the 7 that didn't decompose (1 with graphite)."], "members": [{"member": "Co(CH2CHCH2)(CO)3", "note": "None up to 923 K in RPBE. Perhaps lower in rev-vdW-DF2, r²SCAN+rVV10 and optB88-vdW. The precursor's carbon has no sink in the model's main runs, so any that stays shuts the face, and limits the growth by assumption. A lack of deposition by the precursor alone, or a window's upper end, is therefore no sign that it's stable. In the other limit, if its carbon can also become graphite with no barrier, which may be too easy, the precursor alone first goes on depositing at 475 °C in rev-vdW-DF2. Only bare C atoms and chains become graphite, so any other fragments can jam the face, and delay that by over 100 K."}, {"member": "Co(CO)3(NO)", "note": "None up to 923 K in rev-vdW-DF2, r²SCAN+rVV10, optB88-vdW and RPBE. The precursor's carbon has no sink in the model's main runs, so any that stays shuts the face, and limits the growth by assumption. A lack of deposition by the precursor alone, or a window's upper end, is therefore no sign that it's stable. In the other limit, if its carbon can also become graphite with no barrier, which may be too easy, the precursor alone still stops up to 650 °C in rev-vdW-DF2. Other residues, or fragments that don't reach bare C, can still shut the face, so that is no sign of stability either. Near or below the simulated amounts of N* and O*, DFT's layers rebuild the face or react, so their saturation is unsure, and a real face may go on reacting."}, {"member": "Co(EtCp)2", "note": "None up to 923 K in RPBE. Perhaps lower in rev-vdW-DF2, r²SCAN+rVV10 and optB88-vdW. Any metal from the precursor by itself grows at this compound face's rates, though it would soon cover the face, so such growth may be false. The precursor's carbon has no sink in the model's main runs, so any that stays shuts the face, and limits the growth by assumption. A lack of deposition by the precursor alone, or a window's upper end, is therefore no sign that it's stable. In the other limit, if its carbon can also become graphite with no barrier, which may be too easy, the precursor alone first goes on depositing at 400 °C in rev-vdW-DF2. Only bare C atoms and chains become graphite, so any other fragments can jam the face, and delay that by over 100 K."}, {"member": "Co(Me-amd)2", "note": "None up to 923 K in RPBE. Perhaps lower in rev-vdW-DF2, r²SCAN+rVV10 and optB88-vdW. The precursor's carbon has no sink in the model's main runs, so any that stays shuts the face, and limits the growth by assumption. A lack of deposition by the precursor alone, or a window's upper end, is therefore no sign that it's stable. In the other limit, if its carbon can also become graphite with no barrier, which may be too easy, the precursor alone first goes on depositing at 350 °C in rev-vdW-DF2. Only bare C atoms and chains become graphite, so any other fragments can jam the face, and delay that by over 100 K. Each functional takes free Co(Me-amd)2 at its own lowest spin, with 1 unpaired electron in rev-vdW-DF2, but 3 in r²SCAN+rVV10. On the face they all began from rev-vdW-DF2's spin, so one that favours another may bind it too weakly, by up to several tenths of an eV."}, {"member": "Co(acac)2", "note": "None up to 923 K in RPBE. Perhaps lower in rev-vdW-DF2, r²SCAN+rVV10 and optB88-vdW. The precursor's carbon has no sink in the model's main runs, so any that stays shuts the face, and limits the growth by assumption. A lack of deposition by the precursor alone, or a window's upper end, is therefore no sign that it's stable. In the other limit, if its carbon can also become graphite with no barrier, which may be too easy, the precursor alone still stops up to 650 °C in rev-vdW-DF2. Other residues, or fragments that don't reach bare C, can still shut the face, so that is no sign of stability either. Each functional takes free Co(acac)2 at its own lowest spin, with 1 unpaired electron in rev-vdW-DF2, but 3 in r²SCAN+rVV10. On the face they all began from rev-vdW-DF2's spin, so one that favours another may bind it too weakly, by up to several tenths of an eV."}, {"member": "Co(acac)3", "note": "None up to 923 K in RPBE. Perhaps lower in rev-vdW-DF2, r²SCAN+rVV10 and optB88-vdW. The precursor's carbon has no sink in the model's main runs, so any that stays shuts the face, and limits the growth by assumption. A lack of deposition by the precursor alone, or a window's upper end, is therefore no sign that it's stable. In the other limit, if its carbon can also become graphite with no barrier, which may be too easy, the precursor alone still stops up to 650 °C in rev-vdW-DF2. Other residues, or fragments that don't reach bare C, can still shut the face, so that is no sign of stability either."}, {"member": "Co(iPr-amd)2", "note": "None up to 923 K in RPBE. Perhaps lower in rev-vdW-DF2, r²SCAN+rVV10 and optB88-vdW. As the precursor lands, a ligand already lets go of much of its hold on the metal, so its binding includes that, and its first barriers aren't those of the whole molecule. Whether a search finds such a form is partly chance, and can make similar precursors' binding differ by over 2 eV. The precursor's carbon has no sink in the model's main runs, so any that stays shuts the face, and limits the growth by assumption. A lack of deposition by the precursor alone, or a window's upper end, is therefore no sign that it's stable. In the other limit, if its carbon can also become graphite with no barrier, which may be too easy, the precursor alone first goes on depositing at 375 °C in rev-vdW-DF2. Only bare C atoms and chains become graphite, so any other fragments can jam the face, and delay that by over 100 K. Each functional takes free Co(iPr-amd)2 at its own lowest spin, with 1 unpaired electron in rev-vdW-DF2, but 3 in r²SCAN+rVV10 and 3 in RPBE. On the face they all began from rev-vdW-DF2's spin, so one that favours another may bind it too weakly, by up to several tenths of an eV."}, {"member": "Co(iPr-dad)2", "note": "None up to 923 K in RPBE. Perhaps lower in rev-vdW-DF2, r²SCAN+rVV10 and optB88-vdW. The precursor's carbon has no sink in the model's main runs, so any that stays shuts the face, and limits the growth by assumption. A lack of deposition by the precursor alone, or a window's upper end, is therefore no sign that it's stable. In the other limit, if its carbon can also become graphite with no barrier, which may be too easy, the precursor alone first goes on depositing at 500 °C in rev-vdW-DF2. Only bare C atoms and chains become graphite, so any other fragments can jam the face, and delay that by over 100 K."}, {"member": "Co(tmeda)Cl2", "note": "None up to 923 K in RPBE. Perhaps lower in rev-vdW-DF2 and r²SCAN+rVV10. Any metal from the precursor by itself grows at this compound face's rates, though it would soon cover the face, so such growth may be false. The precursor's carbon has no sink in the model's main runs, so any that stays shuts the face, and limits the growth by assumption. A lack of deposition by the precursor alone, or a window's upper end, is therefore no sign that it's stable. In the other limit, if its carbon can also become graphite with no barrier, which may be too easy, the precursor alone first goes on depositing at 400 °C in rev-vdW-DF2. Only bare C atoms and chains become graphite, so any other fragments can jam the face, and delay that by over 100 K."}, {"member": "Co2(CO)8", "note": "None up to 923 K in rev-vdW-DF2, r²SCAN+rVV10, optB88-vdW and RPBE. Any metal from the precursor by itself grows at this compound face's rates, though it would soon cover the face, so such growth may be false. The precursor's carbon has no sink in the model's main runs, so any that stays shuts the face, and limits the growth by assumption. A lack of deposition by the precursor alone, or a window's upper end, is therefore no sign that it's stable. In the other limit, if its carbon can also become graphite with no barrier, which may be too easy, the precursor alone first goes on depositing at 225 °C in rev-vdW-DF2. Only bare C atoms and chains become graphite, so any other fragments can jam the face, and delay that by over 100 K."}, {"member": "CoCp(CO)2", "note": "Perhaps lower in rev-vdW-DF2, r²SCAN+rVV10, optB88-vdW and RPBE. As the precursor lands, a ligand already lets go of much of its hold on the metal, so its binding includes that, and its first barriers aren't those of the whole molecule. Whether a search finds such a form is partly chance, and can make similar precursors' binding differ by over 2 eV. The precursor's carbon has no sink in the model's main runs, so any that stays shuts the face, and limits the growth by assumption. A lack of deposition by the precursor alone, or a window's upper end, is therefore no sign that it's stable. In the other limit, if its carbon can also become graphite with no barrier, which may be too easy, the precursor alone first goes on depositing at 450 °C in rev-vdW-DF2. Only bare C atoms and chains become graphite, so any other fragments can jam the face, and delay that by over 100 K."}]}, {"quantity": "the lowest temperature at which the precursor by itself goes on depositing if its carbon can also become graphite with no barrier, in K", "methods_and_checks": ["Our own mean-field simulations of thermal ALD on one face of the film, every 25 °C from 50 to 650 °C, with rate constants from plane-wave DFT: rev-vdW-DF2's structures and vibrations, and each functional's single points. Doses are 10 Pa of the precursor for 2 s and 100 Pa of each co-reactant for 10 s. optB88-vdW is close kin to rev-vdW-DF2, and RPBE has no dispersion, which can give a molecule a false barrier to landing. The model has only the film's own surface and buries free carbon only where a quantity says so, so it can miss the decomposition that ends a real window. It assumes that by-products never return, so that an uphill cycle can run, that a dose of Si or B limits itself, and that just one layer of a compound film can react in a cycle, and mixes freely. It also assumes that H and a co-reactant's own species don't crowd the precursor's, though in DFT's layers they do. Many windows rest on that, so a note gives rev-vdW-DF2's value with shared crowding where it differs. Each cycle has its own list of steps, whose choice can change a carbon-bearing precursor's growth hundreds of times, and decide whether there is any. A full layer can jam, since a step's products need their whole size in it, which can give a false lack of growth. Growth can be very sensitive to those sizes: making one residue 7% smaller cut one cycle's a hundredfold, and giving fragments that differ only in H their own sizes, in place of one, moved some onsets by over 200 K, in several functionals alike. Growth counts as the film's where it's near its composition, the precursor doesn't go on depositing with its residues, and no one foreign solid stays favoured, with over one atom a nm² of its foreign elements on the face, through all the doses (in unlimited growth, the precursor's) of the last cycle, or of most of the last ones where they swing. One usually is after some dose, so a real film may be impure. Growth doesn't count as self-limited where a longer dose of the precursor, or of a co-reactant with Al or Zn, was found to raise the deposit steeply, to several layers. All four functionals put every checked deposition from a halide, a carbonyl or RuO4 too far uphill, by about half of its enthalpy's mean size, so a lack of growth, or etching, may be false even where they agree. This model missed our pass mark against published processes (70% of each outcome right, and temperatures within 50 K, better than guessing their median and 75% in order). So did an earlier version, whose cases guided its changes. It ran at its own doses, on flat faces, and is fitted to no case, but wasn't built blind to any. Growth counted, self-limited or not, at any temperature that the paper tried, unless one foreign solid stayed favoured. The figures are rev-vdW-DF2's. Its new cases are too few for a pass. Of 6 processes that grew the metal, it grew it in 3, but all of those are just old cases with one more dose. In 6 that grew an oxide or a nitride, it grew no metal, but nothing else either. For 7 precursors, its temperatures of decomposition were a mean 219 K from the published ones (42% of the absolute temperature; +162 K with its sign), or 120 K (23%; +40 K) if their carbon can become graphite, against 85 K for guessing their median. Many of the published ones are only upper bounds, and one is disputed. On the old cases, which are no test of the changes, it grew the metal in 19 of the 24 that did (RPBE in 4, and rev-vdW-DF2 in 2 if every adsorbate crowds every other), and wrongly in 3 of the 11 that didn't. It was off by 78 K (16%; +58 K) in 18 lowest reported temperatures of growth, against 47 K for guessing, and by 267 K (50%; +255 K) in 8 of decomposition, or 126 K (24%; +37 K) with graphite, against 86 K. Temperatures outside 50 to 650 °C count as those ends, and without graphite 9 of the 15 precursors didn't decompose below 650 °C. Most of the processes that grew the metal burn the ligands of Ru, Rh or Ir, and none confirms the model's growth from a chloride, or of a silicide or an aluminide. The model also missed our pass mark on published processes for Co, Cu, Ni, Pt, W and four nitrides, with no silicide or aluminide among them. They were listed beforehand, but the model was then changed after runs on closely related cycles, and a few weren't calculated. In rev-vdW-DF2 it grew the metal in 13 of 15 that did (7 if every adsorbate crowds every other, and 4 in RPBE), though two of those were only a Cu precursor's own decomposition. The count stayed at 13 until more of nitrogen's steps were added, which made it 14, but that came after these results had been seen, so the gain is no test. It grew the metal in just 2 of 12 more that had been set aside as poorer tests. It grew a conducting nitride in 2 of 10 that did, and only from 450 °C. Of 28 that gave an oxide, another nitride or nothing, it wrongly grew the conductor in 11 (4 with that crowding), and nothing in 14. With O₂ or O₃ as the only co-reactant, all 12 processes of Co, Cu, Ni and W really gave oxides, but it gave the metal in 7. It was off by a mean 122 K (23% of the absolute temperature; +89 K with its sign) in 11 lowest reported temperatures of growth, most of all on the nitrides, against 79 K for guessing their median. In 11 temperatures of decomposition, many only bounds and none on Cu or Ni, it was off by 264 K (51%; +264 K), or 135 K (26%; +84 K) with graphite, against 66 K. Those figures count as 650 °C the 2 that didn't grow below that, and the 7 that didn't decompose (1 with graphite)."], "members": [{"member": "Co(CH2CHCH2)(CO)3", "note": "No temperature can be given in RPBE. With shared crowding, none. The precursor's carbon has no sink in the model's main runs, so any that stays shuts the face, and limits the growth by assumption. A lack of deposition by the precursor alone, or a window's upper end, is therefore no sign that it's stable. In the other limit, if its carbon can also become graphite with no barrier, which may be too easy, the precursor alone first goes on depositing at 475 °C in rev-vdW-DF2. Only bare C atoms and chains become graphite, so any other fragments can jam the face, and delay that by over 100 K.", "rev-vdW-DF2": 748.0, "optB88-vdW": 723.0}, {"member": "Co(CO)3(NO)", "note": "No temperature can be given in rev-vdW-DF2, r²SCAN+rVV10, optB88-vdW and RPBE. The precursor's carbon has no sink in the model's main runs, so any that stays shuts the face, and limits the growth by assumption. A lack of deposition by the precursor alone, or a window's upper end, is therefore no sign that it's stable. In the other limit, if its carbon can also become graphite with no barrier, which may be too easy, the precursor alone still stops up to 650 °C in rev-vdW-DF2. Other residues, or fragments that don't reach bare C, can still shut the face, so that is no sign of stability either. Near or below the simulated amounts of N* and O*, DFT's layers rebuild the face or react, so their saturation is unsure, and a real face may go on reacting."}, {"member": "Co(EtCp)2", "note": "No temperature can be given in RPBE. With shared crowding, none. Any metal from the precursor by itself grows at this compound face's rates, though it would soon cover the face, so such growth may be false. The precursor's carbon has no sink in the model's main runs, so any that stays shuts the face, and limits the growth by assumption. A lack of deposition by the precursor alone, or a window's upper end, is therefore no sign that it's stable. In the other limit, if its carbon can also become graphite with no barrier, which may be too easy, the precursor alone first goes on depositing at 400 °C in rev-vdW-DF2. Only bare C atoms and chains become graphite, so any other fragments can jam the face, and delay that by over 100 K.", "rev-vdW-DF2": 673.0, "optB88-vdW": 698.0}, {"member": "Co(Me-amd)2", "note": "No temperature can be given in RPBE. With shared crowding, none. The precursor's carbon has no sink in the model's main runs, so any that stays shuts the face, and limits the growth by assumption. A lack of deposition by the precursor alone, or a window's upper end, is therefore no sign that it's stable. In the other limit, if its carbon can also become graphite with no barrier, which may be too easy, the precursor alone first goes on depositing at 350 °C in rev-vdW-DF2. Only bare C atoms and chains become graphite, so any other fragments can jam the face, and delay that by over 100 K. Each functional takes free Co(Me-amd)2 at its own lowest spin, with 1 unpaired electron in rev-vdW-DF2, but 3 in r²SCAN+rVV10. On the face they all began from rev-vdW-DF2's spin, so one that favours another may bind it too weakly, by up to several tenths of an eV.", "rev-vdW-DF2": 623.0, "r²SCAN+rVV10": 698.0, "optB88-vdW": 598.0}, {"member": "Co(acac)2", "note": "No temperature can be given in rev-vdW-DF2, r²SCAN+rVV10, optB88-vdW and RPBE. The precursor's carbon has no sink in the model's main runs, so any that stays shuts the face, and limits the growth by assumption. A lack of deposition by the precursor alone, or a window's upper end, is therefore no sign that it's stable. In the other limit, if its carbon can also become graphite with no barrier, which may be too easy, the precursor alone still stops up to 650 °C in rev-vdW-DF2. Other residues, or fragments that don't reach bare C, can still shut the face, so that is no sign of stability either. Each functional takes free Co(acac)2 at its own lowest spin, with 1 unpaired electron in rev-vdW-DF2, but 3 in r²SCAN+rVV10. On the face they all began from rev-vdW-DF2's spin, so one that favours another may bind it too weakly, by up to several tenths of an eV."}, {"member": "Co(acac)3", "note": "No temperature can be given in rev-vdW-DF2, r²SCAN+rVV10, optB88-vdW and RPBE. The precursor's carbon has no sink in the model's main runs, so any that stays shuts the face, and limits the growth by assumption. A lack of deposition by the precursor alone, or a window's upper end, is therefore no sign that it's stable. In the other limit, if its carbon can also become graphite with no barrier, which may be too easy, the precursor alone still stops up to 650 °C in rev-vdW-DF2. Other residues, or fragments that don't reach bare C, can still shut the face, so that is no sign of stability either."}, {"member": "Co(iPr-amd)2", "note": "No temperature can be given in RPBE. With shared crowding, none. As the precursor lands, a ligand already lets go of much of its hold on the metal, so its binding includes that, and its first barriers aren't those of the whole molecule. Whether a search finds such a form is partly chance, and can make similar precursors' binding differ by over 2 eV. The precursor's carbon has no sink in the model's main runs, so any that stays shuts the face, and limits the growth by assumption. A lack of deposition by the precursor alone, or a window's upper end, is therefore no sign that it's stable. In the other limit, if its carbon can also become graphite with no barrier, which may be too easy, the precursor alone first goes on depositing at 375 °C in rev-vdW-DF2. Only bare C atoms and chains become graphite, so any other fragments can jam the face, and delay that by over 100 K. Each functional takes free Co(iPr-amd)2 at its own lowest spin, with 1 unpaired electron in rev-vdW-DF2, but 3 in r²SCAN+rVV10 and 3 in RPBE. On the face they all began from rev-vdW-DF2's spin, so one that favours another may bind it too weakly, by up to several tenths of an eV.", "r²SCAN+rVV10": 698.0, "optB88-vdW": 623.0}, {"member": "Co(iPr-dad)2", "note": "No temperature can be given in RPBE. With shared crowding, none. The precursor's carbon has no sink in the model's main runs, so any that stays shuts the face, and limits the growth by assumption. A lack of deposition by the precursor alone, or a window's upper end, is therefore no sign that it's stable. In the other limit, if its carbon can also become graphite with no barrier, which may be too easy, the precursor alone first goes on depositing at 500 °C in rev-vdW-DF2. Only bare C atoms and chains become graphite, so any other fragments can jam the face, and delay that by over 100 K.", "rev-vdW-DF2": 773.0, "r²SCAN+rVV10": 848.0, "optB88-vdW": 773.0}, {"member": "Co(tmeda)Cl2", "note": "No temperature can be given in RPBE. With shared crowding, none. Any metal from the precursor by itself grows at this compound face's rates, though it would soon cover the face, so such growth may be false. The precursor's carbon has no sink in the model's main runs, so any that stays shuts the face, and limits the growth by assumption. A lack of deposition by the precursor alone, or a window's upper end, is therefore no sign that it's stable. In the other limit, if its carbon can also become graphite with no barrier, which may be too easy, the precursor alone first goes on depositing at 400 °C in rev-vdW-DF2. Only bare C atoms and chains become graphite, so any other fragments can jam the face, and delay that by over 100 K.", "rev-vdW-DF2": 673.0, "r²SCAN+rVV10": 773.0}, {"member": "Co2(CO)8", "note": "With shared crowding, 473 K. Any metal from the precursor by itself grows at this compound face's rates, though it would soon cover the face, so such growth may be false. The precursor's carbon has no sink in the model's main runs, so any that stays shuts the face, and limits the growth by assumption. A lack of deposition by the precursor alone, or a window's upper end, is therefore no sign that it's stable. In the other limit, if its carbon can also become graphite with no barrier, which may be too easy, the precursor alone first goes on depositing at 225 °C in rev-vdW-DF2. Only bare C atoms and chains become graphite, so any other fragments can jam the face, and delay that by over 100 K.", "rev-vdW-DF2": 498.0, "r²SCAN+rVV10": 448.0, "optB88-vdW": 448.0}, {"member": "CoCp(CO)2", "note": "With shared crowding, 748 K. As the precursor lands, a ligand already lets go of much of its hold on the metal, so its binding includes that, and its first barriers aren't those of the whole molecule. Whether a search finds such a form is partly chance, and can make similar precursors' binding differ by over 2 eV. The precursor's carbon has no sink in the model's main runs, so any that stays shuts the face, and limits the growth by assumption. A lack of deposition by the precursor alone, or a window's upper end, is therefore no sign that it's stable. In the other limit, if its carbon can also become graphite with no barrier, which may be too easy, the precursor alone first goes on depositing at 450 °C in rev-vdW-DF2. Only bare C atoms and chains become graphite, so any other fragments can jam the face, and delay that by over 100 K.", "rev-vdW-DF2": 723.0, "r²SCAN+rVV10": 748.0, "optB88-vdW": 748.0, "RPBE": 898.0}]}, {"quantity": "the width of the film's window of self-limited growth up to 400 °C, in K (25 for each temperature in it)", "methods_and_checks": ["Our own mean-field simulations of thermal ALD on one face of the film, every 25 °C from 50 to 650 °C, with rate constants from plane-wave DFT: rev-vdW-DF2's structures and vibrations, and each functional's single points. Doses are 10 Pa of the precursor for 2 s and 100 Pa of each co-reactant for 10 s. optB88-vdW is close kin to rev-vdW-DF2, and RPBE has no dispersion, which can give a molecule a false barrier to landing. The model has only the film's own surface and buries free carbon only where a quantity says so, so it can miss the decomposition that ends a real window. It assumes that by-products never return, so that an uphill cycle can run, that a dose of Si or B limits itself, and that just one layer of a compound film can react in a cycle, and mixes freely. It also assumes that H and a co-reactant's own species don't crowd the precursor's, though in DFT's layers they do. Many windows rest on that, so a note gives rev-vdW-DF2's value with shared crowding where it differs. Each cycle has its own list of steps, whose choice can change a carbon-bearing precursor's growth hundreds of times, and decide whether there is any. A full layer can jam, since a step's products need their whole size in it, which can give a false lack of growth. Growth can be very sensitive to those sizes: making one residue 7% smaller cut one cycle's a hundredfold, and giving fragments that differ only in H their own sizes, in place of one, moved some onsets by over 200 K, in several functionals alike. Growth counts as the film's where it's near its composition, the precursor doesn't go on depositing with its residues, and no one foreign solid stays favoured, with over one atom a nm² of its foreign elements on the face, through all the doses (in unlimited growth, the precursor's) of the last cycle, or of most of the last ones where they swing. One usually is after some dose, so a real film may be impure. Growth doesn't count as self-limited where a longer dose of the precursor, or of a co-reactant with Al or Zn, was found to raise the deposit steeply, to several layers. All four functionals put every checked deposition from a halide, a carbonyl or RuO4 too far uphill, by about half of its enthalpy's mean size, so a lack of growth, or etching, may be false even where they agree. This model missed our pass mark against published processes (70% of each outcome right, and temperatures within 50 K, better than guessing their median and 75% in order). So did an earlier version, whose cases guided its changes. It ran at its own doses, on flat faces, and is fitted to no case, but wasn't built blind to any. Growth counted, self-limited or not, at any temperature that the paper tried, unless one foreign solid stayed favoured. The figures are rev-vdW-DF2's. Its new cases are too few for a pass. Of 6 processes that grew the metal, it grew it in 3, but all of those are just old cases with one more dose. In 6 that grew an oxide or a nitride, it grew no metal, but nothing else either. For 7 precursors, its temperatures of decomposition were a mean 219 K from the published ones (42% of the absolute temperature; +162 K with its sign), or 120 K (23%; +40 K) if their carbon can become graphite, against 85 K for guessing their median. Many of the published ones are only upper bounds, and one is disputed. On the old cases, which are no test of the changes, it grew the metal in 19 of the 24 that did (RPBE in 4, and rev-vdW-DF2 in 2 if every adsorbate crowds every other), and wrongly in 3 of the 11 that didn't. It was off by 78 K (16%; +58 K) in 18 lowest reported temperatures of growth, against 47 K for guessing, and by 267 K (50%; +255 K) in 8 of decomposition, or 126 K (24%; +37 K) with graphite, against 86 K. Temperatures outside 50 to 650 °C count as those ends, and without graphite 9 of the 15 precursors didn't decompose below 650 °C. Most of the processes that grew the metal burn the ligands of Ru, Rh or Ir, and none confirms the model's growth from a chloride, or of a silicide or an aluminide. The model also missed our pass mark on published processes for Co, Cu, Ni, Pt, W and four nitrides, with no silicide or aluminide among them. They were listed beforehand, but the model was then changed after runs on closely related cycles, and a few weren't calculated. In rev-vdW-DF2 it grew the metal in 13 of 15 that did (7 if every adsorbate crowds every other, and 4 in RPBE), though two of those were only a Cu precursor's own decomposition. The count stayed at 13 until more of nitrogen's steps were added, which made it 14, but that came after these results had been seen, so the gain is no test. It grew the metal in just 2 of 12 more that had been set aside as poorer tests. It grew a conducting nitride in 2 of 10 that did, and only from 450 °C. Of 28 that gave an oxide, another nitride or nothing, it wrongly grew the conductor in 11 (4 with that crowding), and nothing in 14. With O₂ or O₃ as the only co-reactant, all 12 processes of Co, Cu, Ni and W really gave oxides, but it gave the metal in 7. It was off by a mean 122 K (23% of the absolute temperature; +89 K with its sign) in 11 lowest reported temperatures of growth, most of all on the nitrides, against 79 K for guessing their median. In 11 temperatures of decomposition, many only bounds and none on Cu or Ni, it was off by 264 K (51%; +264 K), or 135 K (26%; +84 K) with graphite, against 66 K. Those figures count as 650 °C the 2 that didn't grow below that, and the 7 that didn't decompose (1 with graphite)."], "members": [{"member": "Co(CH2CHCH2)(CO)3", "note": "The precursor's carbon has no sink in the model's main runs, so any that stays shuts the face, and limits the growth by assumption. A lack of deposition by the precursor alone, or a window's upper end, is therefore no sign that it's stable. In the other limit, if its carbon can also become graphite with no barrier, which may be too easy, the precursor alone first goes on depositing at 475 °C in rev-vdW-DF2. Only bare C atoms and chains become graphite, so any other fragments can jam the face, and delay that by over 100 K.", "rev-vdW-DF2": 0.0, "r²SCAN+rVV10": 0.0, "optB88-vdW": 0.0, "RPBE": 0.0}, {"member": "Co(CO)3(NO)", "note": "The precursor's carbon has no sink in the model's main runs, so any that stays shuts the face, and limits the growth by assumption. A lack of deposition by the precursor alone, or a window's upper end, is therefore no sign that it's stable. In the other limit, if its carbon can also become graphite with no barrier, which may be too easy, the precursor alone still stops up to 650 °C in rev-vdW-DF2. Other residues, or fragments that don't reach bare C, can still shut the face, so that is no sign of stability either. Near or below the simulated amounts of N* and O*, DFT's layers rebuild the face or react, so their saturation is unsure, and a real face may go on reacting.", "rev-vdW-DF2": 0.0, "r²SCAN+rVV10": 0.0, "optB88-vdW": 0.0, "RPBE": 0.0}, {"member": "Co(EtCp)2", "note": "Any metal from the precursor by itself grows at this compound face's rates, though it would soon cover the face, so such growth may be false. The precursor's carbon has no sink in the model's main runs, so any that stays shuts the face, and limits the growth by assumption. A lack of deposition by the precursor alone, or a window's upper end, is therefore no sign that it's stable. In the other limit, if its carbon can also become graphite with no barrier, which may be too easy, the precursor alone first goes on depositing at 400 °C in rev-vdW-DF2. Only bare C atoms and chains become graphite, so any other fragments can jam the face, and delay that by over 100 K.", "rev-vdW-DF2": 0.0, "r²SCAN+rVV10": 0.0, "optB88-vdW": 0.0, "RPBE": 0.0}, {"member": "Co(Me-amd)2", "note": "The precursor's carbon has no sink in the model's main runs, so any that stays shuts the face, and limits the growth by assumption. A lack of deposition by the precursor alone, or a window's upper end, is therefore no sign that it's stable. In the other limit, if its carbon can also become graphite with no barrier, which may be too easy, the precursor alone first goes on depositing at 350 °C in rev-vdW-DF2. Only bare C atoms and chains become graphite, so any other fragments can jam the face, and delay that by over 100 K. Each functional takes free Co(Me-amd)2 at its own lowest spin, with 1 unpaired electron in rev-vdW-DF2, but 3 in r²SCAN+rVV10. On the face they all began from rev-vdW-DF2's spin, so one that favours another may bind it too weakly, by up to several tenths of an eV.", "rev-vdW-DF2": 0.0, "r²SCAN+rVV10": 0.0, "optB88-vdW": 0.0, "RPBE": 0.0}, {"member": "Co(acac)2", "note": "The precursor's carbon has no sink in the model's main runs, so any that stays shuts the face, and limits the growth by assumption. A lack of deposition by the precursor alone, or a window's upper end, is therefore no sign that it's stable. In the other limit, if its carbon can also become graphite with no barrier, which may be too easy, the precursor alone still stops up to 650 °C in rev-vdW-DF2. Other residues, or fragments that don't reach bare C, can still shut the face, so that is no sign of stability either. Each functional takes free Co(acac)2 at its own lowest spin, with 1 unpaired electron in rev-vdW-DF2, but 3 in r²SCAN+rVV10. On the face they all began from rev-vdW-DF2's spin, so one that favours another may bind it too weakly, by up to several tenths of an eV.", "rev-vdW-DF2": 0.0, "r²SCAN+rVV10": 0.0, "optB88-vdW": 0.0, "RPBE": 0.0}, {"member": "Co(acac)3", "note": "The precursor's carbon has no sink in the model's main runs, so any that stays shuts the face, and limits the growth by assumption. A lack of deposition by the precursor alone, or a window's upper end, is therefore no sign that it's stable. In the other limit, if its carbon can also become graphite with no barrier, which may be too easy, the precursor alone still stops up to 650 °C in rev-vdW-DF2. Other residues, or fragments that don't reach bare C, can still shut the face, so that is no sign of stability either.", "rev-vdW-DF2": 0.0, "r²SCAN+rVV10": 0.0, "optB88-vdW": 0.0, "RPBE": 0.0}, {"member": "Co(iPr-amd)2", "note": "As the precursor lands, a ligand already lets go of much of its hold on the metal, so its binding includes that, and its first barriers aren't those of the whole molecule. Whether a search finds such a form is partly chance, and can make similar precursors' binding differ by over 2 eV. The precursor's carbon has no sink in the model's main runs, so any that stays shuts the face, and limits the growth by assumption. A lack of deposition by the precursor alone, or a window's upper end, is therefore no sign that it's stable. In the other limit, if its carbon can also become graphite with no barrier, which may be too easy, the precursor alone first goes on depositing at 375 °C in rev-vdW-DF2. Only bare C atoms and chains become graphite, so any other fragments can jam the face, and delay that by over 100 K. Each functional takes free Co(iPr-amd)2 at its own lowest spin, with 1 unpaired electron in rev-vdW-DF2, but 3 in r²SCAN+rVV10 and 3 in RPBE. On the face they all began from rev-vdW-DF2's spin, so one that favours another may bind it too weakly, by up to several tenths of an eV.", "rev-vdW-DF2": 0.0, "r²SCAN+rVV10": 0.0, "optB88-vdW": 0.0, "RPBE": 0.0}, {"member": "Co(iPr-dad)2", "note": "The precursor's carbon has no sink in the model's main runs, so any that stays shuts the face, and limits the growth by assumption. A lack of deposition by the precursor alone, or a window's upper end, is therefore no sign that it's stable. In the other limit, if its carbon can also become graphite with no barrier, which may be too easy, the precursor alone first goes on depositing at 500 °C in rev-vdW-DF2. Only bare C atoms and chains become graphite, so any other fragments can jam the face, and delay that by over 100 K.", "rev-vdW-DF2": 0.0, "r²SCAN+rVV10": 0.0, "optB88-vdW": 0.0, "RPBE": 0.0}, {"member": "Co(tmeda)Cl2", "note": "With shared crowding, 25 K. Any metal from the precursor by itself grows at this compound face's rates, though it would soon cover the face, so such growth may be false. The precursor's carbon has no sink in the model's main runs, so any that stays shuts the face, and limits the growth by assumption. A lack of deposition by the precursor alone, or a window's upper end, is therefore no sign that it's stable. In the other limit, if its carbon can also become graphite with no barrier, which may be too easy, the precursor alone first goes on depositing at 400 °C in rev-vdW-DF2. Only bare C atoms and chains become graphite, so any other fragments can jam the face, and delay that by over 100 K. In rev-vdW-DF2 at 275 to 400 °C a dose converts or removes nearly all of the main solid in the one layer within reach, so with a deeper reach it might go on.", "rev-vdW-DF2": 0.0, "r²SCAN+rVV10": 0.0, "optB88-vdW": 0.0, "RPBE": 0.0}, {"member": "Co2(CO)8", "note": "With shared crowding, 25 K. Any metal from the precursor by itself grows at this compound face's rates, though it would soon cover the face, so such growth may be false. The precursor's carbon has no sink in the model's main runs, so any that stays shuts the face, and limits the growth by assumption. A lack of deposition by the precursor alone, or a window's upper end, is therefore no sign that it's stable. In the other limit, if its carbon can also become graphite with no barrier, which may be too easy, the precursor alone first goes on depositing at 225 °C in rev-vdW-DF2. Only bare C atoms and chains become graphite, so any other fragments can jam the face, and delay that by over 100 K. Growth counts as self-limited at 275 °C in rev-vdW-DF2, though it's unlimited at a lower temperature. Only thresholds tell the two apart, so it may still rise in step with the dose. In rev-vdW-DF2 at 275 to 400 °C a dose converts or removes nearly all of the main solid in the one layer within reach, so with a deeper reach it might go on.", "rev-vdW-DF2": 0.0, "r²SCAN+rVV10": 0.0, "optB88-vdW": 0.0, "RPBE": 0.0}, {"member": "CoCl2", "note": "For this halide the functionals may err downhill. rev-vdW-DF2's enthalpy of 1/2 [CoCl2]2(g) → Co(s) + Cl2(g) at 25 °C is 0.99 eV, 40% under ωB97M-V's 1.66 (which uses the metal's measured sublimation), and optB88-vdW's is near it. So their growth, above all by the precursor alone, may be false or begin too cold. Any metal from the precursor by itself grows at this compound face's rates, though it would soon cover the face, so such growth may be false. In rev-vdW-DF2 CoCl2's dose is over 10,000 times its vapour pressure at 50 to 225 °C, so it would probably just condense there. The model doesn't let it, so any growth there may be false. In rev-vdW-DF2 at 300 to 400 °C a dose converts or removes nearly all of the main solid in the one layer within reach, so with a deeper reach it might go on.", "rev-vdW-DF2": 0.0, "r²SCAN+rVV10": 0.0, "optB88-vdW": 0.0, "RPBE": 0.0}, {"member": "CoCp(CO)2", "note": "As the precursor lands, a ligand already lets go of much of its hold on the metal, so its binding includes that, and its first barriers aren't those of the whole molecule. Whether a search finds such a form is partly chance, and can make similar precursors' binding differ by over 2 eV. The precursor's carbon has no sink in the model's main runs, so any that stays shuts the face, and limits the growth by assumption. A lack of deposition by the precursor alone, or a window's upper end, is therefore no sign that it's stable. In the other limit, if its carbon can also become graphite with no barrier, which may be too easy, the precursor alone first goes on depositing at 450 °C in rev-vdW-DF2. Only bare C atoms and chains become graphite, so any other fragments can jam the face, and delay that by over 100 K.", "rev-vdW-DF2": 0.0, "r²SCAN+rVV10": 0.0, "optB88-vdW": 0.0, "RPBE": 0.0}, {"member": "CoH(PF3)4", "note": "Any metal from the precursor by itself grows at this compound face's rates, though it would soon cover the face, so such growth may be false. ", "rev-vdW-DF2": 0.0, "r²SCAN+rVV10": 0.0, "optB88-vdW": 0.0, "RPBE": 0.0}], "agreement": {"margin": 25.0, "all methods but RPBE": {"on_each_member's_sign": {"agree": 0, "disagree": 0, "too_close_to_tell": 13}, "on_each_pair's_order": {"agree": 0, "disagree": 0, "too_close_to_tell": 78}}, "all methods": {"on_each_member's_sign": {"agree": 0, "disagree": 0, "too_close_to_tell": 13}, "on_each_pair's_order": {"agree": 0, "disagree": 0, "too_close_to_tell": 78}}, "r²SCAN+rVV10 against rev-vdW-DF2": {"on_each_member's_sign": {"agree": 0, "disagree": 0, "too_close_to_tell": 13}, "on_each_pair's_order": {"agree": 0, "disagree": 0, "too_close_to_tell": 78}, "mean_difference": 0.0, "mean_absolute_difference_as_percent_of_the_mean_size": null, "mean_absolute_difference_in_changes_between_members_as_percent_of_their_mean_size": null}, "optB88-vdW against rev-vdW-DF2": {"on_each_member's_sign": {"agree": 0, "disagree": 0, "too_close_to_tell": 13}, "on_each_pair's_order": {"agree": 0, "disagree": 0, "too_close_to_tell": 78}, "mean_difference": 0.0, "mean_absolute_difference_as_percent_of_the_mean_size": null, "mean_absolute_difference_in_changes_between_members_as_percent_of_their_mean_size": null}, "RPBE against rev-vdW-DF2": {"on_each_member's_sign": {"agree": 0, "disagree": 0, "too_close_to_tell": 13}, "on_each_pair's_order": {"agree": 0, "disagree": 0, "too_close_to_tell": 78}, "mean_difference": 0.0, "mean_absolute_difference_as_percent_of_the_mean_size": null, "mean_absolute_difference_in_changes_between_members_as_percent_of_their_mean_size": null}}}]}